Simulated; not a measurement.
{"series": "Grain boundaries in NiAl (CsCl type): symmetric tilt about [-111]", "what_changes": "the tilt angle, which is 0° on (110)", "about": "These values are gathered from the members' own records, and the series may have further members that aren't given here. A pair of members is compared in the methods that have both. The methods disagree on it if two put it in opposite orders, each by more than any stated margin, and it's otherwise too close to tell if one is within that margin. Signs are counted likewise. A percentage is null where the mean size is within the margin. Agreement between methods doesn't show that they're right.", "quantities": [{"quantity": "the boundary's energy, in J/m²", "methods_and_checks": [{"for": ["17.9°, Σ31 (651)[-111] symmetric tilt boundary", "21.8°, Σ21 (541)[-111] symmetric tilt boundary", "27.8°, Σ13 (431)[-111] symmetric tilt boundary", "32.2°, Σ39 (752)[-111] symmetric tilt boundary", "38.2°, Σ7 (321)[-111] symmetric tilt boundary", "46.8°, Σ19 (532)[-111] symmetric tilt boundary", "50.6°, Σ37 (743)[-111] symmetric tilt boundary"], "about": "DFT at 0 K in the DFT code, on the lowest form that a search with potentials found, but for any that was set aside. r²SCAN relaxed it, and PBEsol and RPBE are single points, scaled to their own bulk volumes. The boundary has the crystal's own composition. The parted faces keep the boundary's repeat, with no larger reconstruction, and may keep part of the boundary. A larger repeat or a further search may find a weaker cut. Our energies of conducting compounds' boundaries have no lab check, as we found no usable measurement."}, {"for": ["60°, Σ3 (112)[1-10] symmetric tilt boundary"], "about": "DFT at 0 K in the DFT code, on the lowest form that a search with potentials found, but for any that was set aside. r²SCAN relaxed it, and PBEsol and RPBE are single points, scaled to their own bulk volumes. The boundary has the crystal's own composition. The parted faces keep the boundary's repeat, or a small multiple of it, with no larger reconstruction, and may keep part of the boundary. A larger repeat or a further search may find a weaker cut. Our energies of conducting compounds' boundaries have no lab check, as we found no usable measurement."}], "members": [{"member": "17.9°, Σ31 (651)[-111] symmetric tilt boundary", "note": "Few or none of the search's random starts led straight to this form, so a lower one may well exist. The grains are distorted even in their middles (an atom's neighbours lie up to 0.15 Å from their places), so the two boundaries interact. ", "r²SCAN": 1.191, "PBEsol": 1.115, "RPBE": 0.976}, {"member": "21.8°, Σ21 (541)[-111] symmetric tilt boundary", "note": "On average its cut runs about 2 Å to one side of the boundary's plane, so one face may keep most or all of the boundary.", "r²SCAN": 1.245, "PBEsol": 1.167, "RPBE": 1.022}, {"member": "27.8°, Σ13 (431)[-111] symmetric tilt boundary", "note": "On average its cut runs about 2 Å to one side of the boundary's plane, so one face may keep most or all of the boundary.", "r²SCAN": 1.214, "PBEsol": 1.133, "RPBE": 0.99}, {"member": "32.2°, Σ39 (752)[-111] symmetric tilt boundary", "r²SCAN": 1.225, "PBEsol": 1.145, "RPBE": 0.998}, {"member": "38.2°, Σ7 (321)[-111] symmetric tilt boundary", "r²SCAN": 1.102, "PBEsol": 1.028, "RPBE": 0.896}, {"member": "46.8°, Σ19 (532)[-111] symmetric tilt boundary", "note": "The grains are distorted even in their middles (an atom's neighbours lie up to 0.16 Å from their places), so the two boundaries interact. ", "r²SCAN": 1.061, "PBEsol": 0.998, "RPBE": 0.871}, {"member": "50.6°, Σ37 (743)[-111] symmetric tilt boundary", "note": "Few or none of the search's random starts led straight to this form, so a lower one may well exist. The grains are distorted even in their middles (an atom's neighbours lie up to 0.22 Å from their places), so the two boundaries interact. ", "r²SCAN": 0.972, "PBEsol": 0.916, "RPBE": 0.8}, {"member": "60°, Σ3 (112)[1-10] symmetric tilt boundary", "r²SCAN": 0.427, "PBEsol": 0.405, "RPBE": 0.356}], "agreement": {"margin": 0.02, "all methods": {"on_each_member's_sign": {"agree": 8, "disagree": 0}, "on_each_pair's_order": {"agree": 25, "disagree": 0, "too_close_to_tell": 3}}, "PBEsol against r²SCAN": {"on_each_member's_sign": {"agree": 8, "disagree": 0}, "on_each_pair's_order": {"agree": 25, "disagree": 0, "too_close_to_tell": 3}, "mean_difference": -0.0663, "mean_absolute_difference_as_percent_of_the_mean_size": 6.3, "mean_absolute_difference_in_changes_between_members_as_percent_of_their_mean_size": 7.7}, "RPBE against r²SCAN": {"on_each_member's_sign": {"agree": 8, "disagree": 0}, "on_each_pair's_order": {"agree": 25, "disagree": 0, "too_close_to_tell": 3}, "mean_difference": -0.191, "mean_absolute_difference_as_percent_of_the_mean_size": 18.1, "mean_absolute_difference_in_changes_between_members_as_percent_of_their_mean_size": 19.4}}}, {"quantity": "the work of separation, in J/m²", "methods_and_checks": [{"for": ["17.9°, Σ31 (651)[-111] symmetric tilt boundary", "21.8°, Σ21 (541)[-111] symmetric tilt boundary", "27.8°, Σ13 (431)[-111] symmetric tilt boundary", "32.2°, Σ39 (752)[-111] symmetric tilt boundary", "38.2°, Σ7 (321)[-111] symmetric tilt boundary", "46.8°, Σ19 (532)[-111] symmetric tilt boundary", "50.6°, Σ37 (743)[-111] symmetric tilt boundary"], "about": "DFT at 0 K in the DFT code, on the lowest form that a search with potentials found, but for any that was set aside. r²SCAN relaxed it, and PBEsol and RPBE are single points, scaled to their own bulk volumes. The boundary has the crystal's own composition. The parted faces keep the boundary's repeat, with no larger reconstruction, and may keep part of the boundary. A larger repeat or a further search may find a weaker cut. Our energies of conducting compounds' boundaries have no lab check, as we found no usable measurement."}, {"for": ["60°, Σ3 (112)[1-10] symmetric tilt boundary"], "about": "DFT at 0 K in the DFT code, on the lowest form that a search with potentials found, but for any that was set aside. r²SCAN relaxed it, and PBEsol and RPBE are single points, scaled to their own bulk volumes. The boundary has the crystal's own composition. The parted faces keep the boundary's repeat, or a small multiple of it, with no larger reconstruction, and may keep part of the boundary. A larger repeat or a further search may find a weaker cut. Our energies of conducting compounds' boundaries have no lab check, as we found no usable measurement."}], "members": [{"member": "17.9°, Σ31 (651)[-111] symmetric tilt boundary", "note": "Few or none of the search's random starts led straight to this form, so a lower one may well exist. The grains are distorted even in their middles (an atom's neighbours lie up to 0.15 Å from their places), so the two boundaries interact. ", "r²SCAN": 2.66, "PBEsol": 2.81, "RPBE": 2.15}, {"member": "21.8°, Σ21 (541)[-111] symmetric tilt boundary", "note": "On average its cut runs about 2 Å to one side of the boundary's plane, so one face may keep most or all of the boundary.", "r²SCAN": 2.64, "PBEsol": 2.8, "RPBE": 2.13}, {"member": "27.8°, Σ13 (431)[-111] symmetric tilt boundary", "note": "On average its cut runs about 2 Å to one side of the boundary's plane, so one face may keep most or all of the boundary.", "r²SCAN": 2.76, "PBEsol": 2.92, "RPBE": 2.23}, {"member": "32.2°, Σ39 (752)[-111] symmetric tilt boundary", "r²SCAN": 2.97, "PBEsol": 3.12, "RPBE": 2.41}, {"member": "38.2°, Σ7 (321)[-111] symmetric tilt boundary", "r²SCAN": 3.0, "PBEsol": 3.15, "RPBE": 2.44}, {"member": "46.8°, Σ19 (532)[-111] symmetric tilt boundary", "note": "The grains are distorted even in their middles (an atom's neighbours lie up to 0.16 Å from their places), so the two boundaries interact. ", "r²SCAN": 3.05, "PBEsol": 3.19, "RPBE": 2.47}, {"member": "50.6°, Σ37 (743)[-111] symmetric tilt boundary", "note": "Few or none of the search's random starts led straight to this form, so a lower one may well exist. The grains are distorted even in their middles (an atom's neighbours lie up to 0.22 Å from their places), so the two boundaries interact. ", "r²SCAN": 3.2, "PBEsol": 3.33, "RPBE": 2.59}, {"member": "60°, Σ3 (112)[1-10] symmetric tilt boundary", "r²SCAN": 3.71, "PBEsol": 3.82, "RPBE": 3.02}], "agreement": {"margin": 0.04, "all methods": {"on_each_member's_sign": {"agree": 8, "disagree": 0}, "on_each_pair's_order": {"agree": 25, "disagree": 0, "too_close_to_tell": 3}}, "PBEsol against r²SCAN": {"on_each_member's_sign": {"agree": 8, "disagree": 0}, "on_each_pair's_order": {"agree": 25, "disagree": 0, "too_close_to_tell": 3}, "mean_difference": 0.144, "mean_absolute_difference_as_percent_of_the_mean_size": 4.8, "mean_absolute_difference_in_changes_between_members_as_percent_of_their_mean_size": 4.8}, "RPBE against r²SCAN": {"on_each_member's_sign": {"agree": 8, "disagree": 0}, "on_each_pair's_order": {"agree": 25, "disagree": 0, "too_close_to_tell": 3}, "mean_difference": -0.569, "mean_absolute_difference_as_percent_of_the_mean_size": 19.0, "mean_absolute_difference_in_changes_between_members_as_percent_of_their_mean_size": 17.2}}}, {"quantity": "the excess volume, in Å³/Å²", "methods_and_checks": [{"for": ["17.9°, Σ31 (651)[-111] symmetric tilt boundary", "21.8°, Σ21 (541)[-111] symmetric tilt boundary", "27.8°, Σ13 (431)[-111] symmetric tilt boundary", "32.2°, Σ39 (752)[-111] symmetric tilt boundary", "38.2°, Σ7 (321)[-111] symmetric tilt boundary", "46.8°, Σ19 (532)[-111] symmetric tilt boundary", "50.6°, Σ37 (743)[-111] symmetric tilt boundary"], "about": "DFT at 0 K in the DFT code, on the lowest form that a search with potentials found, but for any that was set aside. r²SCAN relaxed it, and PBEsol and RPBE are single points, scaled to their own bulk volumes. The boundary has the crystal's own composition. The parted faces keep the boundary's repeat, with no larger reconstruction, and may keep part of the boundary. A larger repeat or a further search may find a weaker cut. Our energies of conducting compounds' boundaries have no lab check, as we found no usable measurement."}, {"for": ["60°, Σ3 (112)[1-10] symmetric tilt boundary"], "about": "DFT at 0 K in the DFT code, on the lowest form that a search with potentials found, but for any that was set aside. r²SCAN relaxed it, and PBEsol and RPBE are single points, scaled to their own bulk volumes. The boundary has the crystal's own composition. The parted faces keep the boundary's repeat, or a small multiple of it, with no larger reconstruction, and may keep part of the boundary. A larger repeat or a further search may find a weaker cut. Our energies of conducting compounds' boundaries have no lab check, as we found no usable measurement."}], "members": [{"member": "17.9°, Σ31 (651)[-111] symmetric tilt boundary", "note": "Few or none of the search's random starts led straight to this form, so a lower one may well exist. The grains are distorted even in their middles (an atom's neighbours lie up to 0.15 Å from their places), so the two boundaries interact. ", "r²SCAN": 0.18}, {"member": "21.8°, Σ21 (541)[-111] symmetric tilt boundary", "note": "On average its cut runs about 2 Å to one side of the boundary's plane, so one face may keep most or all of the boundary.", "r²SCAN": 0.21}, {"member": "27.8°, Σ13 (431)[-111] symmetric tilt boundary", "note": "On average its cut runs about 2 Å to one side of the boundary's plane, so one face may keep most or all of the boundary.", "r²SCAN": 0.24}, {"member": "32.2°, Σ39 (752)[-111] symmetric tilt boundary", "r²SCAN": 0.26}, {"member": "38.2°, Σ7 (321)[-111] symmetric tilt boundary", "r²SCAN": 0.23}, {"member": "46.8°, Σ19 (532)[-111] symmetric tilt boundary", "note": "The grains are distorted even in their middles (an atom's neighbours lie up to 0.16 Å from their places), so the two boundaries interact. ", "r²SCAN": 0.21}, {"member": "50.6°, Σ37 (743)[-111] symmetric tilt boundary", "note": "Few or none of the search's random starts led straight to this form, so a lower one may well exist. The grains are distorted even in their middles (an atom's neighbours lie up to 0.22 Å from their places), so the two boundaries interact. ", "r²SCAN": 0.16}, {"member": "60°, Σ3 (112)[1-10] symmetric tilt boundary", "r²SCAN": 0.12}]}]}